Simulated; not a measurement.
{"title": "Ordered monolayers of R–COOH (R = 1H,1H,2H,2H-perfluorodecyl) on bare Cu(111)", "method": "Plane-wave PAW DFT in VASP 6.6.1, at 0 K with no vibrations. rev-vdW-DF2 relaxed the structures, and r²SCAN+rVV10, optB88-vdW and BEEF-vdW are single points on those. The three vdW-DFs use VASP's recommended PAW datasets at 500 eV, and r²SCAN+rVV10 harder ones at 600 eV. The single points have real-space projectors, a dipole correction and on a metal a finer mesh of k-points than the relaxations. Smearing is Gaussian, of 0.15 eV on a metal and otherwise 0.03, and energies are extrapolated to none. At each density, rigid molecules with extended chains were packed from random starts, the learned potential PET-MAD-S with D3 relaxed and varied the best of those, and DFT relaxed the lowest few. The free molecule is the lowest of up to four conformers, with its chain extended.", "known_errors": "This kind of calculation missed our marks against measured monolayers, each of which was compared at its measured density, or else at the one with the lowest energy per molecule. For 33 layers the change of work function was off by 0.5 to 0.6 eV (69 to 87%, by the functional), mostly too negative, which is about as poor as guessing one value. Only 8 of those were measured from a clean face, and there rev-vdW-DF2 was off by 0.4 eV (56%). The tilts of 22 were off by 23° (109%), mostly too large. The thicknesses of 13 were off by 18%, and the densities of 18 by 19%, both mostly too small. The energies are unchecked. A second, harder search of 55 random layers found a packing over 0.1 eV lower for 3 of them, by up to 0.3 eV (16%). It moved their changes of work function, which depend strongly on the packing, by about 0.14 eV (12%) on average, and by up to 1.6 eV. Finer k-points moved 16 layers' energies by at most 0.02 eV (0.3% on average). The layer is a perfect crystal with at most three molecules in its cell, on a flat face. So small a cell can space the heads unevenly, which overstates a layer's crowding. A real layer has disordered chains, domains and pinholes, and may rebuild the face, as thiolates do on Cu, Ag and Au by binding adatoms. The search started from the stated form of the head, with acidic protons free to move, so another form may be lower. No barrier to forming the layer, or to its falling apart, was calculated. The energies leave out the entropy that a gas loses on binding, and any solvent, so they don't by themselves say which density forms. ", "face": {"name": "bare Cu(111)", "made": "The slab was cut from the bulk crystal, with 4 atomic layers. The lowest 2 are held at the bulk's places. It keeps the lattice constants of r²SCAN+rVV10, and was relaxed again in each layer's own cell."}, "molecule": {"formula": "C₁₁H₅F₁₇O₂", "smiles": "OC(=O)CCC(F)(F)C(F)(F)C(F)(F)C(F)(F)C(F)(F)C(F)(F)C(F)(F)C(F)(F)F", "R": "1H,1H,2H,2H-perfluorodecyl"}, "equation": "R–COOH → RCOO* + ½ H₂", "notation": "* marks what is on the face, and a negative energy is downhill from the clean face and the gas. A tilt is from the face's normal, and the thickness runs from the clean face's highest atom to each molecule's highest, both other than H, and is averaged over the cell's molecules. The change of work function is that of the vacuum level over the face, against that under the slab.", "layers": [{"molecules_per_nm²": 3.64, "area_per_molecule_Å²": 27.4, "molecules_in_the_cell": 2, "k_points": "4×8", "energy_of_the_equation_per_molecule_eV": {"rev-vdW-DF2": -1.23, "r²SCAN+rVV10": -1.67, "optB88-vdW": -1.84, "BEEF-vdW": -1.27}, "energy_per_area_in_rev-vdW-DF2_eV_per_nm²": -4.5, "change_of_work_function_eV": {"rev-vdW-DF2": 1.13, "r²SCAN+rVV10": 1.09, "optB88-vdW": 1.2, "BEEF-vdW": 1.32}, "work_function_of_the_clean_slab_eV": {"rev-vdW-DF2": 5.05, "r²SCAN+rVV10": 4.93, "optB88-vdW": 5.06, "BEEF-vdW": 4.97}, "tilt_of_each_tail_degrees": [29, 30], "thickness_Å": 15.4, "gauche_bonds_within_the_cell's_tails": 0, "each_molecule's_bonds_to_the_face_Å": ["O–Cu 1.99, O–Cu 2.00", "O–Cu 2.00, O–Cu 2.01"], "packings_relaxed_with_the_potential": 80, "DFT's_other_packings_above_it_eV_per_molecule": [0.21]}, {"molecules_per_nm²": 3.04, "area_per_molecule_Å²": 32.9, "molecules_in_the_cell": 1, "k_points": "6×8", "energy_of_the_equation_per_molecule_eV": {"rev-vdW-DF2": -1.2, "r²SCAN+rVV10": -1.56, "optB88-vdW": -1.76, "BEEF-vdW": -1.25}, "energy_per_area_in_rev-vdW-DF2_eV_per_nm²": -3.7, "change_of_work_function_eV": {"rev-vdW-DF2": 0.87, "r²SCAN+rVV10": 0.83, "optB88-vdW": 0.89, "BEEF-vdW": 1.03}, "work_function_of_the_clean_slab_eV": {"rev-vdW-DF2": 5.06, "r²SCAN+rVV10": 4.94, "optB88-vdW": 5.06, "BEEF-vdW": 4.98}, "tilt_of_each_tail_degrees": [41], "thickness_Å": 13.9, "gauche_bonds_within_the_cell's_tails": 0, "each_molecule's_bonds_to_the_face_Å": ["O–Cu 2.00, O–Cu 2.00"], "packings_relaxed_with_the_potential": 80, "DFT's_other_packings_above_it_eV_per_molecule": [0.06, 0.13]}, {"molecules_per_nm²": 2.6, "area_per_molecule_Å²": 38.4, "molecules_in_the_cell": 1, "k_points": "7×7", "energy_of_the_equation_per_molecule_eV": {"rev-vdW-DF2": -1.07, "r²SCAN+rVV10": -1.38, "optB88-vdW": -1.55, "BEEF-vdW": -1.05}, "energy_per_area_in_rev-vdW-DF2_eV_per_nm²": -2.8, "change_of_work_function_eV": {"rev-vdW-DF2": -0.14, "r²SCAN+rVV10": -0.19, "optB88-vdW": -0.1, "BEEF-vdW": 0.01}, "work_function_of_the_clean_slab_eV": {"rev-vdW-DF2": 5.08, "r²SCAN+rVV10": 4.97, "optB88-vdW": 5.09, "BEEF-vdW": 4.99}, "tilt_of_each_tail_degrees": [50], "thickness_Å": 12.9, "gauche_bonds_within_the_cell's_tails": 0, "each_molecule's_bonds_to_the_face_Å": ["O–Cu 1.99, O–Cu 2.00"], "packings_relaxed_with_the_potential": 62, "DFT's_other_packings_above_it_eV_per_molecule": [0.03, 0.04]}], "between_the_densities": {"molecules_per_nm²_with_the_lowest_energy_per_molecule": {"rev-vdW-DF2": 3.64, "r²SCAN+rVV10": 3.64, "optB88-vdW": 3.64, "BEEF-vdW": 3.64}, "one_density_is_within_0.05_eV_of_the_lowest_in_every_method": true, "energy_of_each_added_molecule_eV": {"from 2.60 to 3.04 per nm²": {"rev-vdW-DF2": -2.0, "r²SCAN+rVV10": -2.6, "optB88-vdW": -3.0, "BEEF-vdW": -2.4}, "from 3.04 to 3.64 per nm²": {"rev-vdW-DF2": -1.4, "r²SCAN+rVV10": -2.2, "optB88-vdW": -2.3, "BEEF-vdW": -1.3}}, "note": "An added molecule's energy is a small difference between two layers, which magnifies their errors several times."}, "structure_of_one_layer": {"molecules_per_nm²": 3.04, "cell_Å": [[5.035, 4.36, 0.0], [-2.518, 4.36, 0.0], [0.0, 0.0, 42.0]], "atoms_Å": ["Cu 0.00 1.45 1.00 held", "Cu -1.26 5.09 3.06 held", "Cu -0.01 4.36 5.17", "Cu 1.29 3.63 7.16", "Cu 1.26 3.63 1.00 held", "Cu 2.52 2.91 3.06 held", "Cu 1.25 6.52 5.15", "Cu 2.54 5.79 7.17", "Cu 2.52 5.81 1.00 held", "Cu 3.78 5.09 3.06 held", "Cu 5.05 4.35 5.13", "Cu -1.25 3.61 7.32", "Cu -1.26 3.63 1.00 held", "Cu 0.00 2.91 3.06 held", "Cu 1.27 2.17 5.13", "Cu 0.03 5.82 7.31", "Cu 0.00 5.81 1.00 held", "Cu 1.26 5.09 3.06 held", "Cu 2.52 4.36 5.11", "Cu 3.79 3.64 7.17", "Cu 3.78 3.63 1.00 held", "Cu 2.52 7.27 3.06 held", "Cu 3.78 6.56 5.14", "Cu 0.01 1.45 7.14", "O -0.24 5.82 9.29", "C -0.88 4.88 9.87", "O -1.29 3.81 9.31", "C -1.20 5.08 11.34", "C -2.56 4.47 11.71", "C -2.96 4.90 13.11", "F -3.17 6.27 13.14", "F -1.94 4.63 14.00", "C -4.25 4.21 13.64", "F -5.30 4.63 12.85", "F -4.12 2.85 13.47", "C -4.59 4.48 15.15", "F -3.59 3.93 15.91", "F -4.60 5.83 15.35", "C -5.95 3.88 15.66", "F -6.96 4.38 14.90", "F -5.89 2.52 15.49", "C -6.27 4.20 17.17", "F -5.22 3.81 17.95", "F -6.42 5.55 17.27", "C -7.57 3.52 17.72", "F -8.64 4.00 17.03", "F -7.49 2.17 17.51", "C -7.81 3.75 19.25", "F -6.90 3.01 19.95", "F -7.63 5.06 19.56", "C -9.23 3.33 19.76", "F -10.18 4.14 19.25", "F -9.25 3.43 21.11", "F -9.51 2.05 19.41", "H -1.17 6.15 11.56", "H -0.40 4.60 11.94", "H -2.52 3.37 11.66", "H -3.35 4.81 11.02"]}, "run_times": ["rev-vdW-DF2 relaxation of a molecule in VASP, with the learned potential PET-MAD-S choosing the steps, 2 runs (35 atoms): 858 to 1,319 s each on 32 vCPUs (AMD EPYC).", "single points of a molecule in VASP, in rev-vdW-DF2, optB88-vdW, BEEF-vdW (35 atoms): 770 s on 32 vCPUs (Intel Xeon).", "single points of a molecule in VASP, in r²SCAN+rVV10 (35 atoms): 726 s on 32 vCPUs (AMD EPYC).", "rev-vdW-DF2 relaxation of a molecule in VASP, with the learned potential PET-MAD-S choosing the steps (2 atoms): 160 s on 8 vCPUs (AMD EPYC).", "single points of a molecule in VASP, in rev-vdW-DF2, optB88-vdW, BEEF-vdW (2 atoms): 206 s on 8 vCPUs (AMD EPYC).", "single points of a molecule in VASP, in r²SCAN+rVV10 (2 atoms): 183 s on 8 vCPUs (AMD EPYC).", "search over packings with the learned potential PET-MAD-S and D3 (108 atoms): 750 s on 32 vCPUs (AMD EPYC).", "rev-vdW-DF2 relaxation in VASP, with the learned potential PET-MAD-S choosing the steps, 10 runs (58 to 108 atoms): 2,944 to 11,810 s each on 32 vCPUs (AMD EPYC, Intel Xeon).", "rev-vdW-DF2 relaxation in VASP, with the learned potential PET-MAD-S choosing the steps, 7 runs (24 to 40 atoms): 692 to 3,187 s each on 16 vCPUs (AMD EPYC, Intel Xeon).", "single points in VASP, in rev-vdW-DF2, optB88-vdW, BEEF-vdW, 3 runs (58 to 108 atoms): 2,306 to 5,156 s each on 32 vCPUs (AMD EPYC).", "single points in VASP, in r²SCAN+rVV10, 6 runs (24 to 108 atoms): 1,350 to 7,536 s each on 32 vCPUs (AMD EPYC, Intel Xeon).", "single points in VASP, in rev-vdW-DF2, with spin, 3 runs (58 to 108 atoms): 852 to 1,124 s each on 32 vCPUs (AMD EPYC, Intel Xeon).", "single points in VASP, in rev-vdW-DF2, optB88-vdW, BEEF-vdW, 3 runs (24 to 40 atoms): 1,524 to 4,590 s each on 16 vCPUs (AMD EPYC).", "search over packings with the learned potential PET-MAD-S and D3, 2 runs (58 to 62 atoms): 417 to 425 s each on 16 vCPUs (AMD EPYC)."]}